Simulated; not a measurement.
{"series": "Reactions of Nb(CH3)3Cl2 in the gas: exchange at Nb–CH3", "what_changes": "the other molecule", "about": "These values are gathered from the members' own records, and the series may have further members that aren't given here. A pair of members is compared in the methods that have both. The methods disagree on it if two put it in opposite orders, each by more than any stated margin, and it's otherwise too close to tell if one is within that margin. Signs are counted likewise. A percentage is null where the mean size is within the margin. Agreement between methods doesn't show that they're right.", "quantities": [{"quantity": "the reaction's enthalpy at 298 K, in kJ/mol", "methods_and_checks": ["Single points in def2-TZVPD in PySCF, on ωB97X-D3(BJ) structures (or in a few cases ωB97X-V's) that the learned potential OrbMol-v2 proposed, with harmonic thermal terms. Each is one reaction of free molecules in the gas, which was listed by rule, and the pair may react faster in another way. Against measurements on small molecules, ωB97M-V missed three of our five marks. Its reaction enthalpies are off by 7 kJ/mol on average (8%) in 27 cases with no transition metal, which passed, and by 20 (24%) in 14 with one, which missed. Its 16 rates of abstraction are off threefold on average, which passed. Its 12 other rates are off twentyfold, and their changes between like cases by 106%, which missed. The worst are its only two of transition metals: Ti(NMe2)4 with NH3 is ten million times too slow, for no known reason, and Fe(CO)4 with H2, which changes spin, 20,000 times too fast. Its 20 activation energies are off by 7 kJ/mol (42%), which missed. In that order CCSD(T), which lacks that Ti case, is off by 6%, 16%, elevenfold, eightfold and 21%. Four more cases have no calculated rate. Nearly all the rates are of silanes and germanes, and none is of Mo, W, Ru, Rh or Ir, nor of an exchange between centres, a silylation, an addition to an oxo or a transfer of O."], "members": [{"member": "Nb(CH3)3Cl2 + AlCl3 → Nb(CH3)2Cl3 + Al(CH3)Cl2", "ωB97M-V": -11.0, "PW6B95-D3(BJ)": -16.0, "PBE0-D3(BJ)": -15.6, "r²SCAN-D4": -15.2}, {"member": "Nb(CH3)3Cl2 + AlH3 → NbH(CH3)2Cl2 + AlH2(CH3)", "note": "Its own record has doubts.", "ωB97M-V": -13.6, "PW6B95-D3(BJ)": -12.2, "PBE0-D3(BJ)": -13.6, "r²SCAN-D4": -12.9}, {"member": "Nb(CH3)3Cl2 + BH3 → NbH(CH3)2Cl2 + BH2CH3", "note": "Its own record has doubts.", "ωB97M-V": -25.3, "PW6B95-D3(BJ)": -25.0, "PBE0-D3(BJ)": -27.8, "r²SCAN-D4": -25.5}, {"member": "Nb(CH3)3Cl2 + CH3OH → Nb(CH3O)(CH3)2Cl2 + CH4", "ωB97M-V": -168.9, "PW6B95-D3(BJ)": -173.2, "PBE0-D3(BJ)": -167.4, "r²SCAN-D4": -179.4}, {"member": "Nb(CH3)3Cl2 + HCOOH → Nb(HCOO)(CH3)2Cl2 + CH4", "ωB97M-V": -137.5, "PW6B95-D3(BJ)": -140.8, "PBE0-D3(BJ)": -129.5, "r²SCAN-D4": -145.2}, {"member": "Nb(CH3)3Cl2 + HCl → Nb(CH3)2Cl3 + CH4", "ωB97M-V": -148.2, "PW6B95-D3(BJ)": -157.2, "PBE0-D3(BJ)": -152.1, "r²SCAN-D4": -158.3}, {"member": "Nb(CH3)3Cl2 + HI → Nb(CH3)2Cl2I + CH4", "ωB97M-V": -133.5, "PW6B95-D3(BJ)": -148.7, "PBE0-D3(BJ)": -143.9, "r²SCAN-D4": -145.3}, {"member": "Nb(CH3)3Cl2 + N2H4 → Nb(NH2NH)(CH3)2Cl2 + CH4", "ωB97M-V": -157.9, "PW6B95-D3(BJ)": -163.2, "PBE0-D3(BJ)": -157.5, "r²SCAN-D4": -163.1}, {"member": "Nb(CH3)3Cl2 + Si2H6 → Nb(SiH3)(CH3)2Cl2 + SiH3CH3", "ωB97M-V": -21.0, "PW6B95-D3(BJ)": -15.9, "PBE0-D3(BJ)": -13.0, "r²SCAN-D4": -3.5}, {"member": "Nb(CH3)3Cl2 + Si2H6 → NbH(CH3)2Cl2 + CH3SiH2SiH3", "ωB97M-V": -8.4, "PW6B95-D3(BJ)": -6.3, "PBE0-D3(BJ)": -8.8, "r²SCAN-D4": -5.8}, {"member": "Nb(CH3)3Cl2 + SiH2Cl2 → Nb(CH3)2Cl3 + SiH2ClCH3", "ωB97M-V": -61.1, "PW6B95-D3(BJ)": -66.1, "PBE0-D3(BJ)": -65.9, "r²SCAN-D4": -67.7}, {"member": "Nb(CH3)3Cl2 + SiH3N(CH3)2 → Nb(N(CH3)2)(CH3)2Cl2 + SiH3CH3", "ωB97M-V": -78.3, "PW6B95-D3(BJ)": -82.9, "PBE0-D3(BJ)": -86.6, "r²SCAN-D4": -88.0}, {"member": "Nb(CH3)3Cl2 + SiH4 → Nb(SiH3)(CH3)2Cl2 + CH4", "ωB97M-V": -19.4, "PW6B95-D3(BJ)": -23.7, "PBE0-D3(BJ)": -25.1, "r²SCAN-D4": -11.8}, {"member": "Nb(CH3)3Cl2 + Zn(C2H5)2 → Nb(C2H5)(CH3)2Cl2 + Zn(C2H5)(CH3)", "note": "Its own record has doubts.", "ωB97M-V": -16.8, "PW6B95-D3(BJ)": -17.0, "PBE0-D3(BJ)": -16.4, "r²SCAN-D4": -16.0}], "agreement": {"margin": 4.0, "all methods": {"on_each_member's_sign": {"agree": 13, "disagree": 0, "too_close_to_tell": 1}, "on_each_pair's_order": {"agree": 77, "disagree": 4, "too_close_to_tell": 10}}, "PW6B95-D3(BJ) against ωB97M-V": {"on_each_member's_sign": {"agree": 14, "disagree": 0}, "on_each_pair's_order": {"agree": 80, "disagree": 0, "too_close_to_tell": 11}, "mean_difference": -3.38, "mean_absolute_difference_as_percent_of_the_mean_size": 6.5, "mean_absolute_difference_in_changes_between_members_as_percent_of_their_mean_size": 7.8}, "PBE0-D3(BJ) against ωB97M-V": {"on_each_member's_sign": {"agree": 14, "disagree": 0}, "on_each_pair's_order": {"agree": 80, "disagree": 0, "too_close_to_tell": 11}, "mean_difference": -1.59, "mean_absolute_difference_as_percent_of_the_mean_size": 5.9, "mean_absolute_difference_in_changes_between_members_as_percent_of_their_mean_size": 8.5}, "r²SCAN-D4 against ωB97M-V": {"on_each_member's_sign": {"agree": 13, "disagree": 0, "too_close_to_tell": 1}, "on_each_pair's_order": {"agree": 78, "disagree": 3, "too_close_to_tell": 10}, "mean_difference": -2.63, "mean_absolute_difference_as_percent_of_the_mean_size": 9.5, "mean_absolute_difference_in_changes_between_members_as_percent_of_their_mean_size": 12.7}}}, {"quantity": "the enthalpy of the fastest path's highest saddle over the free reactants at 298 K, in kJ/mol", "methods_and_checks": ["Single points in def2-TZVPD in PySCF, on ωB97X-D3(BJ) structures (or in a few cases ωB97X-V's) that the learned potential OrbMol-v2 proposed, with harmonic thermal terms. Each is one reaction of free molecules in the gas, which was listed by rule, and the pair may react faster in another way. Against measurements on small molecules, ωB97M-V missed three of our five marks. Its reaction enthalpies are off by 7 kJ/mol on average (8%) in 27 cases with no transition metal, which passed, and by 20 (24%) in 14 with one, which missed. Its 16 rates of abstraction are off threefold on average, which passed. Its 12 other rates are off twentyfold, and their changes between like cases by 106%, which missed. The worst are its only two of transition metals: Ti(NMe2)4 with NH3 is ten million times too slow, for no known reason, and Fe(CO)4 with H2, which changes spin, 20,000 times too fast. Its 20 activation energies are off by 7 kJ/mol (42%), which missed. In that order CCSD(T), which lacks that Ti case, is off by 6%, 16%, elevenfold, eightfold and 21%. Four more cases have no calculated rate. Nearly all the rates are of silanes and germanes, and none is of Mo, W, Ru, Rh or Ir, nor of an exchange between centres, a silylation, an addition to an oxo or a transfer of O."], "members": [{"member": "Nb(CH3)3Cl2 + AlH3 → NbH(CH3)2Cl2 + AlH2(CH3)", "note": "Its own record has doubts.", "ωB97M-V": -54.9, "PW6B95-D3(BJ)": -65.3, "PBE0-D3(BJ)": -65.6, "r²SCAN-D4": -58.3}, {"member": "Nb(CH3)3Cl2 + BH3 → NbH(CH3)2Cl2 + BH2CH3", "note": "Its own record has doubts.", "ωB97M-V": 18.0, "PW6B95-D3(BJ)": 16.0, "PBE0-D3(BJ)": 15.3, "r²SCAN-D4": 17.9}, {"member": "Nb(CH3)3Cl2 + CH3OH → Nb(CH3O)(CH3)2Cl2 + CH4", "ωB97M-V": 30.5, "PW6B95-D3(BJ)": 31.7, "PBE0-D3(BJ)": 26.4, "r²SCAN-D4": 18.0}, {"member": "Nb(CH3)3Cl2 + HCOOH → Nb(HCOO)(CH3)2Cl2 + CH4", "ωB97M-V": 9.9, "PW6B95-D3(BJ)": 11.4, "PBE0-D3(BJ)": 7.4, "r²SCAN-D4": -3.2}, {"member": "Nb(CH3)3Cl2 + HCl → Nb(CH3)2Cl3 + CH4", "ωB97M-V": 39.5, "PW6B95-D3(BJ)": 33.8, "PBE0-D3(BJ)": 25.3, "r²SCAN-D4": 18.5}, {"member": "Nb(CH3)3Cl2 + HI → Nb(CH3)2Cl2I + CH4", "ωB97M-V": 40.4, "PW6B95-D3(BJ)": 29.5, "PBE0-D3(BJ)": 22.2, "r²SCAN-D4": 21.4}, {"member": "Nb(CH3)3Cl2 + N2H4 → Nb(NH2NH)(CH3)2Cl2 + CH4", "ωB97M-V": 11.1, "PW6B95-D3(BJ)": 6.9, "PBE0-D3(BJ)": 2.2, "r²SCAN-D4": -1.0}, {"member": "Nb(CH3)3Cl2 + Si2H6 → Nb(SiH3)(CH3)2Cl2 + SiH3CH3", "ωB97M-V": 125.9, "PW6B95-D3(BJ)": 99.2, "PBE0-D3(BJ)": 108.7, "r²SCAN-D4": 126.5}, {"member": "Nb(CH3)3Cl2 + Si2H6 → NbH(CH3)2Cl2 + CH3SiH2SiH3", "ωB97M-V": 109.3, "PW6B95-D3(BJ)": 95.7, "PBE0-D3(BJ)": 95.1, "r²SCAN-D4": 106.6}, {"member": "Nb(CH3)3Cl2 + SiH2Cl2 → Nb(CH3)2Cl3 + SiH2ClCH3", "ωB97M-V": 139.6, "PW6B95-D3(BJ)": 128.3, "PBE0-D3(BJ)": 133.9, "r²SCAN-D4": 141.1}, {"member": "Nb(CH3)3Cl2 + SiH3N(CH3)2 → Nb(N(CH3)2)(CH3)2Cl2 + SiH3CH3", "ωB97M-V": 79.4, "PW6B95-D3(BJ)": 64.4, "PBE0-D3(BJ)": 71.4, "r²SCAN-D4": 82.6}, {"member": "Nb(CH3)3Cl2 + SiH4 → Nb(SiH3)(CH3)2Cl2 + CH4", "ωB97M-V": 108.0, "PW6B95-D3(BJ)": 97.2, "PBE0-D3(BJ)": 88.5, "r²SCAN-D4": 99.3}, {"member": "Nb(CH3)3Cl2 + Zn(C2H5)2 → Nb(C2H5)(CH3)2Cl2 + Zn(C2H5)(CH3)", "note": "Its own record has doubts.", "ωB97M-V": 16.2, "PW6B95-D3(BJ)": 11.3, "PBE0-D3(BJ)": 18.2, "r²SCAN-D4": 19.4}], "agreement": {"margin": 4.0, "all methods": {"on_each_member's_sign": {"agree": 11, "disagree": 0, "too_close_to_tell": 2}, "on_each_pair's_order": {"agree": 63, "disagree": 1, "too_close_to_tell": 14}}, "PW6B95-D3(BJ) against ωB97M-V": {"on_each_member's_sign": {"agree": 13, "disagree": 0}, "on_each_pair's_order": {"agree": 69, "disagree": 0, "too_close_to_tell": 9}, "mean_difference": -8.68, "mean_absolute_difference_as_percent_of_the_mean_size": 15.1, "mean_absolute_difference_in_changes_between_members_as_percent_of_their_mean_size": 13.1}, "PBE0-D3(BJ) against ωB97M-V": {"on_each_member's_sign": {"agree": 12, "disagree": 0, "too_close_to_tell": 1}, "on_each_pair's_order": {"agree": 71, "disagree": 1, "too_close_to_tell": 6}, "mean_difference": -9.53, "mean_absolute_difference_as_percent_of_the_mean_size": 16.3, "mean_absolute_difference_in_changes_between_members_as_percent_of_their_mean_size": 12.4}, "r²SCAN-D4 against ωB97M-V": {"on_each_member's_sign": {"agree": 11, "disagree": 0, "too_close_to_tell": 2}, "on_each_pair's_order": {"agree": 66, "disagree": 0, "too_close_to_tell": 12}, "mean_difference": -6.47, "mean_absolute_difference_as_percent_of_the_mean_size": 12.9, "mean_absolute_difference_in_changes_between_members_as_percent_of_their_mean_size": 15.1}}}]}